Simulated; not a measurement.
{"formula": "CeEuOS2", "space_group": "P4/nmm", "property": "Bader charges", "method": {"name": "r²SCAN, with Bader's analysis of the density", "program": "our DFT code", "known_error": "In our tests on over 100 crystals, our DFT code's and VASP's mean charges of an element differed by 0.01 e in the median, and by about 0.3 e at most, in perchlorates, where our DFT code's match a calculation with all the electrons."}, "notes": ["Sites are numbered by element in the order of the structure's list, and are given only where an element's atoms differ by 0.05 e or more.", "A Bader charge is not an oxidation state: in a salt it's usually smaller, and in an alloy it also counts how the atoms share the space.", "Our own script averages the atoms' charges, and gives any maximum of the density on a bond between two like atoms of a non-metal or metalloid to those atoms.", "Electrons between the atoms, as in an electride, count as an atom's unless the density has a maximum there.", "The remaining notes are on the crystal's structure and ground state.", "r²SCAN leaves the 4f electron of trivalent Ce at the Fermi level, which can make an insulator a metal. A partly filled 4f shell has several states in r²SCAN, and a calculation can end in one that is up to 0.1 eV per atom above the lowest. r²SCAN can make the volume of a compound of divalent Eu 5% too small.", "r²SCAN can give a metal moments that are too large, or that the real one lacks, and can choose the wrong order."], "caution": "The crystal's structure or ground state is in some doubt; see the notes after the results.", "structure": {"origin_choice": 2, "cell": {"a": 3.953, "c": 13.858}, "sites": [["Ce", "2c", 0.25, 0.25, 0.0906], ["Eu", "2c", 0.25, 0.25, 0.6162], ["O", "2a", 0.75, 0.25, 0], ["S", "2c", 0.25, 0.25, 0.4034], ["S", "2c", 0.25, 0.25, 0.8174]], "relaxed_in": "r²SCAN", "starting_structure": "a guess, made by putting other elements into another crystal's structure, and relaxing or resizing it with learned potentials"}, "values": {"mean_charges_e": {"Ce": 2.2, "Eu": 1.66, "O": -1.24, "S": -1.31}, "charges_of_unlike_sites_e": {"S1": -1.36, "S2": -1.26}, "mean_basin_volumes_Å3": {"Ce": 17.9, "Eu": 18.2, "O": 11.5, "S": 30.3}}, "ground_state": {"method": "r²SCAN", "program": "our DFT code", "energy_above_hull_meV_per_atom": 0, "magnetic_order": "ferromagnetic"}, "notes_on_the_results": {"notes": ["The remaining notes are on the crystal's structure and ground state.", "r²SCAN puts europium's filled 4f states too high, which often closes a gap, and then makes its magnetic order unreliable. In that functional the crystal's electrons nearly fill whole bands, so the real one may well be a semiconductor."]}, "run_times": {"this_property": ["Our DFT code, r²SCAN single point with Bader charges (10 atoms, 512 k-points, spin-polarised): 5.5 min on 16 vCPUs (Intel Xeon)."]}}